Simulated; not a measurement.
{"formula": "Fr4NaHg3F12", "space_group": "Im-3m", "property": "magnetic ground state among collinear orders", "method": {"name": "r²SCAN", "program": "dft", "known_error": "On oxides and halides that come out as metals without a U in our tests, it told rightly whether a magnet has a net moment or is an antiferromagnet in 25 of 44, and gave moments to 32 of 38 that have no magnetic order."}, "notes": ["The moments are spins alone, and a site's is that within a sphere whose radius is about 0.4 of its atom's shortest bond.", "A label such as F1 counts that element's sites, in the structure's order.", "The values with spin–orbit coupling rest on a further run, with no atom moved and the spins started along c. All the others leave it out.", "Nearly all the compounds of Fr from which the hull is built are copies of like elements' compounds, so a missing competing phase is likelier than usual.", "Without a U, r²SCAN can turn an insulating oxide or halide with moments into a metal.", "r²SCAN can give a metal moments that are too large, or that the real one lacks, and can choose the wrong order."], "caution": "Some of these results are doubtful; see the notes after them.", "structure": {"cell": {"a": 9.174}, "sites": [["Fr", "8c", 0.25, 0.25, 0.25], ["Na", "2a", 0, 0, 0], ["Hg", "6b", 0, 0.5, 0.5], ["F", "12d", 0.25, 0, 0.5], ["F", "12e", 0.2617, 0, 0]], "relaxed_in": "r²SCAN", "starting_structure": "a guess, made by putting other elements into another crystal's structure, with its cell estimated from like compounds, by learned potentials and a fit to DFT's volumes"}, "values": {"magnetic_order": "ferromagnetic", "kind_of_order_is_decided_in_this_method": false, "net_moment_μB_per_formula_unit": 1.0, "magnetisation_T": 0.03, "site_moments_μB": {"Hg": 0.11, "F1": 0.06, "F2": 0.06}, "spin_polarisation_at_fermi_level_percent": -96, "whole_band_gap_of_the_insulating_spin_eV": 2.78, "with_spin_orbit": {"net_spin_moment_μB_per_formula_unit": 0.94}, "without_it_on_the_same_k_points": {"net_spin_moment_μB_per_formula_unit": 0.99}, "list_of_orders": [{"order": "parallel spins", "energy_meV_per_magnetic_atom": 0}, {"order": "no moments", "energy_meV_per_magnetic_atom": 6.2}]}, "ground_state": {"method": "r²SCAN", "program": "dft", "energy_above_hull_meV_per_atom": 0}, "notes_on_the_results": {"notes": ["A rougher run with slight opposed spins ended close enough in energy to parallel spins that those may not be the lowest, so the kind of order isn't decided.", "By their coarse meshes of k-points, the list's energies can be several meV off.", "The polarisation is averaged over about 0.1 eV, and is negative since it favours the minority spin.", "The pairs that F bridges at over 140° are Hg–F–Hg at 4.59 Å (180°).", "This is the lowest state found from five collinear starts. The list's distances and energies, per Hg, are from rougher runs with fewer k-points, on the structure relaxed from parallel spins. With the full k-points, and relaxed only where that promised a gain, the best other state lies 15.6 meV per Hg higher. One rougher run, whose opposed spins are slight within the atomic spheres, ended 5.1 meV per Hg above parallel spins, and isn't counted among the other states. So parallel spins may lead by less or not at all.", "The ground state's Fermi level lies about 0.2 eV below a gap of about 2.5 eV, with 1 hole between them for every 20 atoms. A functional without exact exchange, or a high symmetry, can spread out a carrier that the real crystal traps. It is a half-metal, with its gap in the majority spin."]}}